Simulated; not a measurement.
{"formula": "Fr2RuBr6", "space_group": "Fm-3m", "property": "a calculation that gave no result", "of": {"calculation": "an absorption spectrum", "settings": {"gap": "HSE06", "wavelength": 589, "thickness": 500}}, "method": {"name": "an absorption spectrum, for the crystal as relaxed in r²SCAN+rVV10", "program": "dft"}, "notes": ["The remaining notes are on the crystal's structure and ground state.", "Nearly all the compounds of Fr from which the hull is built are copies of like elements' compounds, so a missing competing phase is likelier than usual.", "Without a U, the gap in r²SCAN+rVV10 of a compound with moments on an open d shell can be several times too narrow.", "r²SCAN+rVV10 can choose the wrong magnetic order, or give one to a crystal that really has none."], "caution": "The crystal's structure or ground state is in some doubt; see the notes after the results.", "structure": {"cell": {"a": 10.703}, "sites": [["Fr", "8c", 0.25, 0.25, 0.25], ["Ru", "4a", 0, 0, 0], ["Br", "24e", 0.2337, 0, 0]], "relaxed_in": "r²SCAN+rVV10", "starting_structure": "a guess, made by putting other elements into another crystal's structure, with its cell estimated from like compounds, by learned potentials and a fit to DFT's volumes"}, "ground_state": {"method": "r²SCAN+rVV10", "program": "dft", "energy_above_hull_meV_per_atom": 0, "magnetic_order": "ferromagnetic", "kind_of_order_is_decided_in_this_method": false}, "notes_on_the_results": {"notes": ["The electrons settled in another state when the spectrum was calculated.", "The remaining notes are on the crystal's structure and ground state.", "The ground state leaves out spin–orbit coupling, which is strong on Ru, and can change or remove the moments, and with them the order and any gap."]}, "run_times": {"this_calculation": ["r²SCAN+rVV10 single point with independent-particle optics, stopped by an error (9 atoms, 5×5×5 k-mesh, 58 empty bands, spin-polarised): 31 s on 16 vCPUs (Intel Xeon).", "r²SCAN+rVV10 single point with independent-particle optics (9 atoms, 5×5×5 k-mesh, 1 k-point for the optics, 18 empty bands, spin-polarised): 1.8 min on 4 vCPUs (Intel Xeon).", "Together these used 15 vCPU-minutes."]}}